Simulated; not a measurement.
{"property": "segregation of a dopant, solute or vacancy to a planar fault", "host": "Ta", "host_structure": "bcc", "fault": "top of the slip by 1/2[1 -1 1] on (1 1 0)", "guest": "Cu on a site of Ta", "series": ["Guests on sites of Ta at the top of the slip by 1/2[1 -1 1] on (1 1 0) in bcc Ta"], "definition": "A segregation energy is that of the cell with the guest at a site, less that with it at the reference, 10.6 Å from the fault's middle. A negative one means that the fault binds the guest. The crystal has slipped by 0.50 of the vector, where its energy is highest, so a negative one lowers the barrier to slip.", "method": "r²SCAN, with plane waves and PAW, in a fixed periodic cell of 108 sites, in which the faults lie 21 Å apart and the guest 9.3 Å from its images. The learned potential PET-MAD, which knows no charge, relaxed 15 starts, with the guest or its neighbours pushed off each site. r²SCAN relaxed every atom, from each ideal site, keeping each start's symmetry, with each atomic plane's centre held sideways. The plane waves faded out smoothly about a cutoff of 450 eV, with Gaussian smearing of 0.2 eV, and energies are taken to zero width. It was relaxed on 4×3×1 k-points, and its energy is on 7×6×2 (generalised). The DFT code's search for lower electronic states ran on each final structure, on the coarser mesh, and included magnetic ones. PBEsol and RPBE repeated the main sites as single points on r²SCAN's structures, at 360 and 360 eV. The structures were scaled by 0.993 for PBEsol and 1.010 for RPBE, which brings the pure host to that functional's own volume. There is no spin–orbit coupling, and no vibration or temperature. Neighbours are listed out to 3.49 Å, or to 1.22 times the nearest one's distance if that is more.", "known_errors": "These segregation energies haven't been checked against measurements. Wider or longer cells, or denser k-meshes, moved the energies of ten substitutional solutes in nonmagnetic elemental metals by 0.005 eV (5%) on average, and at most by 0.02. Larger cells weren't tried in compounds. A search with three times the starts and no symmetry changed one of 13 cases drawn at random, none of them an interstitial, by over 0.01 eV. That was Ni in TiN, by 0.06, which can leave its site in several directions. A metal's expansion is an estimate, corrected by the finer mesh's stress and a guessed stiffness, and can differ by 0.05 Å from its relaxed structure's.", "segregation_energy_on_the_site_nearest_the_fault's_middle_eV": {"r2SCAN": -0.13, "PBEsol": -0.093, "RPBE": -0.104}, "agreement": "The methods agree on the sign. They span 0.037, or 34% of their mean size.", "sites": [{"height_ang": -1.24, "segregation_energy_eV": {"r2SCAN": -0.13, "PBEsol": -0.093, "RPBE": -0.104}, "r2SCAN": {"without_the_guest": {"neighbours_ang": "6 Ta at 2.863, 2 Ta at 2.870, 2 Ta at 3.305, 2 Ta at 3.312", "bader_charge_e": -0.02}, "neighbours_ang": "2 Ta at 2.737, 2 Ta at 2.744, 1 Ta at 2.847, 1 Ta at 2.860, 1 Ta at 2.909, 1 Ta at 2.920, 1 Ta at 3.210, 1 Ta at 3.219, 1 Ta at 3.323, 1 Ta at 3.331", "move_off_the_site_ang": 0.18, "bader_charge_e": -0.84, "segregation_on_the_coarser_mesh_eV": -0.117}}, {"height_ang": -3.59, "segregation_energy_eV": {"r2SCAN": 0.048, "PBEsol": 0.055, "RPBE": 0.04}, "r2SCAN": {"without_the_guest": {"neighbours_ang": "2 Ta at 2.848, 4 Ta at 2.862, 2 Ta at 2.870, 2 Ta at 3.292, 2 Ta at 3.305, 2 Ta at 3.312", "bader_charge_e": 0.02}, "neighbours_ang": "2 Ta at 2.814, 2 Ta at 2.831, 2 Ta at 2.838, 2 Ta at 2.865, 2 Ta at 3.287, 2 Ta at 3.320, 2 Ta at 3.351", "move_off_the_site_ang": 0.03, "bader_charge_e": -0.75, "segregation_on_the_coarser_mesh_eV": 0.053}}, {"height_ang": -5.91, "segregation_energy_eV": {"r2SCAN": 0.028}, "r2SCAN": {"without_the_guest": {"neighbours_ang": "2 Ta at 2.848, 4 Ta at 2.862, 2 Ta at 2.867, 2 Ta at 3.292, 4 Ta at 3.307", "bader_charge_e": 0.01}, "neighbours_ang": "2 Ta at 2.832, 5 Ta at 2.843, 1 Ta at 2.848, 4 Ta at 3.311, 2 Ta at 3.327", "move_off_the_site_ang": 0.01, "bader_charge_e": -0.78, "segregation_on_the_coarser_mesh_eV": 0.048}}, {"height_ang": -8.25, "segregation_energy_eV": {"r2SCAN": -0.009}, "r2SCAN": {"without_the_guest": {"neighbours_ang": "6 Ta at 2.862, 2 Ta at 2.867, 6 Ta at 3.306", "bader_charge_e": 0.0}, "neighbours_ang": "4 Ta at 2.844, 4 Ta at 2.847, 1 Ta at 3.314, 4 Ta at 3.322, 1 Ta at 3.328", "move_off_the_site_ang": 0.0, "bader_charge_e": -0.79, "segregation_on_the_coarser_mesh_eV": 0.005}}, {"height_ang": -10.59, "role": "the reference", "stands_at_eV": 0.0, "r2SCAN": {"without_the_guest": {"neighbours_ang": "8 Ta at 2.862, 6 Ta at 3.305", "bader_charge_e": 0.0}, "neighbours_ang": "6 Ta at 2.844, 2 Ta at 2.849, 6 Ta at 3.320", "move_off_the_site_ang": 0.0, "bader_charge_e": -0.79}}], "change_in_the_fault's_energy_for_each_percent_of_those_sites_mJ_per_m2": {"about": "It's an estimate for dilute guests spread at random, with no segregation. One part sums the energies on the 6 atomic planes of Ta nearest the fault, and is uncertain by about 1.1, from the reference alone. The other is from the fault's own stress, as each per cent changes the lattice by −0.098%, taken as alike along all axes.", "r2SCAN": -3.4, "its_parts": {"from_the_sites": -2.3, "from_the_lattice": -1.1}}, "relaxation_volume_at_the_reference_from_the_cell's_pressure_r2SCAN_ang3": -5.4, "clean_fault_r2SCAN": {"energy_mJ_per_m2": 765, "expansion_along_the_normal_ang": 0.14, "volume_for_each_site_ang3": 18.17}, "perfect_crystal_r2SCAN": {"space_group": "Im-3m (229)", "unstrained_cell_to_which_the_indices_refer": {"a_ang": 3.305, "b_ang": 3.305, "c_ang": 3.305, "alpha": 90.0, "beta": 90.0, "gamma": 90.0}, "bulk_modulus_at_fixed_shape_and_sites_GPa": 200}, "structures_r2SCAN": {"about": "The atoms are those nearest the guest, in Å from it, with z along the fault's normal.", "cell_ang": [[7.633, -5.397, 0.0], [1.908, 10.794, 0.0], [-1.431, 0.0, 21.175]], "at_a_height_of_-1.24_ang": ["Cu 0.000 0.000 0.000", "Ta 0.902 -2.576 0.188", "Ta -0.978 -1.334 -2.183", "Ta 0.967 1.347 -2.185", "Ta -0.914 2.580 0.192", "Ta 2.844 0.006 0.130", "Ta -2.857 0.005 0.129", "Ta 1.379 0.044 2.561", "Ta -1.399 -0.025 2.563", "Ta 1.910 -1.359 -2.193", "Ta -1.918 1.369 -2.192", "Ta -1.935 -2.696 0.189", "Ta 1.922 2.714 0.187", "Ta -0.491 -2.762 2.678", "Ta 0.482 2.766 2.680", "Ta 2.361 -2.674 2.632", "Ta -2.374 2.697 2.634", "Ta -0.004 0.004 -4.496", "Ta -0.011 -4.025 -2.141", "Ta -0.003 4.037 -2.141", "Ta 3.815 1.353 -2.157", "Ta -3.827 -1.344 -2.157", "Ta -3.821 2.703 0.181", "Ta -4.250 0.004 2.642", "Ta 3.335 2.714 2.668", "Ta -3.346 -2.709 2.667", "Ta 0.483 -1.337 4.966", "Ta -0.494 1.344 4.965"], "at_the_reference": ["Cu 0.000 0.000 0.000", "Ta 0.951 1.343 -2.320", "Ta 2.844 -0.006 -0.002", "Ta -0.951 -1.343 2.320", "Ta -2.844 0.006 0.002", "Ta 0.951 1.342 2.322", "Ta -0.951 -1.342 -2.322", "Ta -0.955 2.685 0.000", "Ta 0.955 -2.685 0.000", "Ta -1.917 1.358 -2.345", "Ta 1.917 -1.358 2.345", "Ta -1.917 1.359 2.345", "Ta 1.917 2.710 0.000", "Ta -1.917 -2.710 0.000", "Ta 1.917 -1.359 -2.345", "Ta 0.000 0.001 -4.657", "Ta 0.000 -0.001 4.657", "Ta 3.807 1.341 2.323", "Ta -3.807 -1.341 -2.323", "Ta -0.005 4.038 -2.322", "Ta 0.005 -4.038 2.322", "Ta -0.003 4.040 2.323", "Ta 3.810 1.343 -2.324", "Ta -3.810 -1.343 2.324", "Ta 0.003 -4.040 -2.323", "Ta 3.816 -2.699 0.000"]}, "run_times": ["r²SCAN relaxation of the perfect crystal, in the DFT code (1 atoms): 18 s on 8 vCPUs (AMD EPYC).", "r²SCAN single points of the perfect crystal, in the DFT code (9 atoms): 131 s on 8 vCPUs (AMD EPYC).", "r²SCAN relaxations and single points along a slip, in the DFT code (9 atoms): 742 s on 16 vCPUs (AMD EPYC).", "a search of a guest's sites and forms on the learned potential PET-MAD (108 atoms): 43 s on 16 vCPUs (AMD EPYC).", "r²SCAN runs of the wide cell without a guest, in the DFT code, 2 runs (108 atoms): 349 to 974 s each on 16 vCPUs (AMD EPYC).", "r²SCAN relaxation and single point of a guest at one site, in the DFT code, 3 runs (108 atoms): 90 to 102 s each on one H100.", "r²SCAN relaxation and single point of a guest at one site, in the DFT code (108 atoms): 4,284 s on 32 vCPUs (AMD EPYC 9755).", "r²SCAN relaxation and single point of a guest at one site, in the DFT code (108 atoms): 3,770 s on 16 vCPUs (Intel Xeon).", "PBEsol search for the perfect crystal's volume, in the DFT code (1 atoms): 7 s on 8 vCPUs (AMD EPYC).", "PBEsol single points on r²SCAN's structures, in the DFT code (108 atoms): 1,537 s on 16 vCPUs (Intel Xeon).", "PBEsol single points on r²SCAN's structures, in the DFT code, 2 runs (108 atoms): 38 to 39 s each on one H100.", "RPBE search for the perfect crystal's volume, in the DFT code (1 atoms): 6 s on 8 vCPUs (AMD EPYC).", "RPBE single points on r²SCAN's structures, in the DFT code (108 atoms): 2,934 s on 16 vCPUs (Intel Xeon Platinum 8488C).", "RPBE single points on r²SCAN's structures, in the DFT code, 2 runs (108 atoms): 41 s each on one H100."]}